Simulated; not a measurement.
{"formula": "TaNb3Se8", "space_group": "Pm", "property": "orbital make-up of the electronic states", "method": {"name": "r²SCAN+rVV10, with Löwdin's projections of the states", "program": "our DFT code", "known_error": "In our tests on 61 crystals, our DFT code and VASP agreed within 0.05 eV on a centre and 1 point on a share nine times in ten, but another choice of orbitals often changes a share by 10 to 60% of itself, and typically moves a centre by 0.1 eV, or by 0.3 for an early metal's d and 0.7 for a metal's p."}, "notes": ["Our DFT code projects the states on free atoms' orbitals, made orthogonal by Löwdin's method, and our own script averages over energy, so counts and shares are approximate.", "A shell's centre is the mean energy of the middle 80% of its filled states, over all its element's atoms, and its marks are the means around their 10% and 90% points. Its count includes its share of the bonds, so a formally empty shell has one too.", "Energies are from the valence-band top, and states are counted down to −17 eV. A shell may have gaps between its marks, so its centre is a mean and needn't be a level. Weight in a distant band can pull a mark far out, and the centre too.", "The shares of the highest filled and the lowest empty state are means over any states that are degenerate with them. Those within 0.3 eV can differ, since a flatter band nearby can outweigh that state.", "The rest of the states lies in shells that aren't named, such as most elements' outer s, or in no orbital, as between the atoms. Most metals' empty p shells aren't projected on, so their neighbours' counts and shares take in part of that weight.", "These states are calculated without spin–orbit coupling, which would split Se 4p and Ta 5d, and could mix or swap the make-up of the band edges.", "The remaining notes are on the crystal's structure and ground state.", "The ground state's band edges weren't searched for again with spin–orbit coupling, so its gap with that may be too wide. The ground state's two gaps alone don't show whether spin–orbit coupling has inverted the bands.", "r²SCAN+rVV10 can choose the wrong magnetic order, or give one to a crystal that really has none."], "caution": "The crystal's structure or ground state is in some doubt; see the notes after the results.", "values": {"filled_shells": {"Ta 5d": {"electrons_per_atom": 3.8, "centre_eV": null, "lower_mark_eV": null, "upper_mark_eV": -0.3}, "Nb 4d": {"electrons_per_atom": 4.1, "centre_eV": null, "lower_mark_eV": null, "upper_mark_eV": -0.3}, "Se 4p": {"electrons_per_atom": 4.3, "centre_eV": -2.79, "lower_mark_eV": -4.8, "upper_mark_eV": -1.0}}, "shares_within_0.3_eV_of_the_valence_band_top_percent": {"Nb 4d": 49, "Se 4p": 29, "Ta 5d": 17, "the rest": 5}, "shares_within_0.3_eV_of_the_conduction_band_bottom_percent": {"Nb 4d": 62, "Se 4p": 17, "Ta 5d": 17, "the rest": 4}, "shares_of_the_highest_filled_state_percent": {"Ta 5d": 37, "Nb 4d": 33, "Se 4p": 25, "the rest": 5}, "shares_of_the_lowest_empty_state_percent": {"Nb 4d": 80, "Se 4p": 14, "Ta 5d": 1, "the rest": 5}}, "structure": {"cell": {"a": 5.997, "b": 3.466, "c": 13.096, "beta": 98.81}, "sites": [["Ta", "1a", 0, 0, 0], ["Nb", "1a", 0.4962, 0, 0.4999], ["Nb", "1b", 0.495, 0.5, 0.9999], ["Nb", "1b", 0.9989, 0.5, 0.5], ["Se", "1a", 0.2846, 0, 0.87], ["Se", "1a", 0.3716, 0, 0.1295], ["Se", "1a", 0.7874, 0, 0.3712], ["Se", "1a", 0.8732, 0, 0.6282], ["Se", "1b", 0.2865, 0.5, 0.3701], ["Se", "1b", 0.3734, 0.5, 0.6294], ["Se", "1b", 0.7891, 0.5, 0.8719], ["Se", "1b", 0.8744, 0.5, 0.1276]], "relaxed_in": "r²SCAN+rVV10", "starting_structure": "a guess, made by putting other elements into another crystal's structure, and relaxing or resizing it with learned potentials"}, "ground_state": {"method": "r²SCAN+rVV10", "program": "our DFT code", "energy_above_hull_meV_per_atom": 0, "magnetic_order": "antiferromagnetic"}, "notes_on_the_results": {"notes": ["Part of Ta 5d lies far down, among the s bands, which pull its lower mark down to −8.4 eV, and can pull its centre too, which comes out at −2.80 eV, so neither is given as a value.", "Part of Nb 4d lies far down, among the s bands, which pull its lower mark down to −7.9 eV, and can pull its centre too, which comes out at −2.62 eV, so neither is given as a value.", "The remaining notes are on the crystal's structure and ground state.", "Calculated moments can open a gap as narrow as this crystal's in one that is really a metal, as r²SCAN's do in TaSe₂, though a real gap may also be wider."]}, "run_times": {"this_property": ["Our DFT code, r²SCAN+rVV10 single point with density of states (24 atoms, 81 k-points, 400-point k-mesh for the density of states, spin-polarised): 7.0 min on 16 vCPUs (AMD EPYC)."]}}